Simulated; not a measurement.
{"material": "R-3m KPrTe₂(10-14) on P-4m2 Ga₂AsP(100) [zincblende (110)]", "family": "junctions of semiconductors and insulators", "design": {"substrate": "Ga2AsP", "film": "KPrTe2", "fit": 1}, "method": "One abrupt interface between two stoichiometric slabs in vacuum, at 0 K, with the film strained to the substrate. Indices are on the axes of each space group's standard setting. Each crystal was relaxed beforehand in r²SCAN+rVV10 in VASP. The learned potential PET-MAD ranked its faces and endings, and with D3 chose the arrangement, and but for magnetic metals and some other magnets set the film's thinning and inner displacements and each slab's far face, which DFT holds as they are. r²SCAN+rVV10 in our DFT code (PAW, 480 eV, dipole correction) relaxed up to 6 Å on each side of the interface, and the same atoms of each slab alone, for up to three pairs of endings. The values are those of the pair with the highest work of separation less the cost of its two cuts, which is the potential's less what the bare slabs gain in DFT. Band edges are those of the unstrained bulk crystals in HSE06, plus any spin–orbit shift from r²SCAN in VASP, lined up by the atoms' potentials in each slab's middle, and followed to the interface along any field there.", "check_against_measurements": {"summary": "The valence offsets were compared with published measurements on 103 pairs, whatever face was measured, and the conduction offsets on 40, many of them derived from measured gaps. They were 0.91 and 0.93 eV off (root mean square). Half of the valence offsets were within 0.38 eV, but 19 missed by over 1 eV, and the worst by 3.9 eV. Sorted afterwards, those with a face that is said to be made neutral by a partly filled plane, or with a warning of a field, did no better than predicting no change, and those with a gap of over 6 eV were about 1.2 eV off. The work and the dipole are unchecked. About a fifth of the library was added after this comparison: most of its magnets, ordered alloys and semimetals, every crystal of over 24 atoms, and those with Pr, Nd or a noble gas.", "properties": {"valence offset": {"bar": "missed, with a mean error in a change of 0.92 eV, against a bar of 0.35 and 1.76 for predicting no change", "least_change_taken_as_resolved": "0.95 eV"}, "conduction offset": {"bar": "missed, with a mean error in a change of 0.70 eV, against a bar of 0.35 and 1.42 for predicting no change", "least_change_taken_as_resolved": "0.95 eV"}}}, "warnings": ["Under this face, Ga₂AsP's ordered cell has planes with unlike shares of As and P, where a random alloy's are alike. So its bare levels and the values belong to this ordering and ending, and needn't be the alloy's.", "The 4f electrons of Pr are held in the core, as for a trivalent atom, by pslibrary's PAW files with an added f projector that was set by agreement with VASP.", "Ga₂AsP is a small ordered cell, which stands for a crystal whose mixed atoms are usually disordered. Its gap and band edges may differ from a random one's by a few tenths of an eV.", "In real KPrTe₂, 4f levels can lie inside this gap, which may then be narrower, and neither code has them.", "Nothing tests how far the two crystals would react in time, or whether this interface could be grown. Other faces, endings or oxygen contents can give very different values."], "substrate": {"formula": "Ga2AsP", "space_group": "P-4m2", "lattice_lengths_A": [3.912, 3.912, 5.561], "face": "(100)", "cells_in_the_ending": 1, "outer_planes_before_relaxing": "GaP, GaAs at 2.0 Å", "on_the_relaxed_bare_face": "each element's outermost atom lies at a depth of 0.0 Å for P, 0.5 Å for Ga and 2.1 Å for As", "hse06_gap_eV": 1.76, "r2scan_rvv10_gap_without_spin_orbit_coupling_eV": 1.45, "spin_orbit_coupling_included": true, "bare_ionisation_energy_eV": 5.4, "bare_electron_affinity_eV": 3.64}, "film": {"formula": "KPrTe2", "space_group": "R-3m", "lattice_lengths_A": [4.626, 4.626, 24.361], "face": "(10-14)", "cells_in_the_ending": 1, "outer_planes_before_relaxing": "KPrTe₂, KPrTe₂ at 3.5 Å", "on_the_relaxed_bare_face": "each element's outermost atom lies at a depth of 0.0 Å for Te, 0.1 Å for K and 0.5 Å for Pr", "note": "The lattice lengths are the unstrained crystal's, and the bare levels the strained film's.", "hse06_gap_eV": 1.6, "r2scan_rvv10_gap_without_spin_orbit_coupling_eV": 1.53, "spin_orbit_coupling_included": true, "bare_ionisation_energy_eV": 4.7, "bare_electron_affinity_eV": 3.1}, "fit": "3 cells of KPrTe₂(10-14) on 6 of Ga₂AsP(100), with [20-2-1] along [021], in 130.5 Å² and 228 atoms; the film is strained by −1.2% and −2.1% in the plane and +0.8% along its normal", "values": {"valence_offset_eV": -0.05, "conduction_offset_eV": -0.21, "work_of_separation_J_per_m2": 0.41, "shortest_distance_across_A": 2.51, "interface_dipole_eV": -0.74, "alignment": "between types I and II, as the two valence edges are nearly level"}, "standard_errors": {}, "definitions": {"valence_offset_eV": "The film's valence edge less the substrate's.", "conduction_offset_eV": "The film's conduction edge less the substrate's.", "work_of_separation_J_per_m2": "The energy to part the interface into two relaxed slabs, with the film still strained.", "shortest_distance_across_A": "The shortest distance between an atom of the substrate and one of the film.", "interface_dipole_eV": "How far joining raises the film's levels against the substrate's, from where a common vacuum level puts them."}, "search": ["the learned potential PET-MAD, with D3's dispersion, relaxed 32 placings of 2 pairs of endings, and has a work of separation of 0.41 J/m² for this one", "Ga₂AsP ends, before relaxing and in one cell of its face, in GaP, GaAs at 2.0 Å", "KPrTe₂ ends, before relaxing and in one cell of its face, in KPrTe₂, KPrTe₂ at 3.5 Å", "Ga₂AsP's indices are on its ordered cell's axes, and its (100) is the (110) face of its parent zincblende", "the potential has no spin, and was given La in place of Pr"], "other_endings": ["in the same DFT with Ga₂AsP ending in GaAs, GaP at 2.0 Å, which ranks 0.09 J/m² behind: valence offset −0.02 eV, conduction offset −0.18 eV, dipole −0.70 eV and work of separation 0.31 J/m², with a bare ionisation energy of 5.38 eV for Ga₂AsP and Te–As nearest across (its joined cell's furthest atom, of Ga, moved 0.78 Å)"], "bonding": "shortest distance across 2.51 Å (Te–P, the film's atom first); contacts within 1.17 times their covalent radii and 0.7 Å of both atoms' shortest: Te–P 0.8 per nm² at 2.51 Å, Te–Ga 1.5 per nm² at 2.73–2.81 Å, Pr–P 2.3 per nm² at 3.03–3.21 Å, Pr–Ga 1.5 per nm² at 3.03–3.41 Å, K–P 1.5 per nm² at 3.16–3.28 Å, K–Ga 1.5 per nm² at 3.62–3.75 Å", "structure": {"cell_A": [[7.824, 5.561, 0.0], [-7.824, 11.122, 0.0], [0.0, 0.0, 60.48]], "symbols": "Ga As Ga P Ga As Ga P Ga As Ga P Ga As Ga P Ga As Ga P Ga As Ga P Ga As Ga P Ga As Ga P Ga As Ga P Ga As Ga P Ga As Ga P Ga As Ga P Ga As Ga P Ga As Ga P Ga As Ga P Ga As Ga P Ga As Ga P Ga As Ga P Ga As Ga P Ga As Ga P Ga As Ga P Ga As Ga P Ga As Ga P Ga As Ga P Ga As Ga P Ga As Ga P Ga As Ga P Ga As Ga P Ga As Ga P Ga As Ga P Ga As Ga P Ga As Ga P Ga As Ga P Ga As Ga P Ga As Ga P Ga As Ga P Te K Pr Te Te K Pr Te Te K Pr Te Te K Pr Te Te K Pr Te Te K Pr Te Te K Pr Te Te K Pr Te Te K Pr Te Te K Pr Te Te K Pr Te Te K Pr Te Te K Pr Te Te K Pr Te Te K Pr Te Te K Pr Te Te K Pr Te Te K Pr Te Te K Pr Te Te K Pr Te Te K Pr Te", "substrate_atoms": 144, "positions_from_the_learned_potential_A": [[-1.96, 10.11, 8.34], [-3.91, 5.73, 7.61], [-3.91, 7.0, 9.73], [-1.95, 8.34, 9.88], [-1.95, 9.71, 11.83], [-3.91, 5.6, 11.77], [-3.91, 7.0, 13.76], [-1.96, 8.34, 13.76], [-1.96, 9.68, 15.71], [3.91, 11.12, 15.71], [-3.91, 7.0, 17.67], [-1.96, 8.34, 17.67], [-1.96, 9.68, 19.62], [3.91, 11.12, 19.62], [-3.91, 7.0, 21.58], [-1.96, 8.34, 21.58], [-1.96, 9.68, 23.54], [3.91, 11.12, 23.54], [-3.93, 7.02, 25.48], [-1.96, 8.33, 25.46], [-1.94, 9.66, 27.4], [-3.92, 5.62, 27.45], [-3.68, 7.02, 29.43], [-1.9, 8.55, 29.47], [5.87, 4.55, 8.34], [-3.91, 11.29, 7.61], [-3.91, 12.56, 9.73], [-1.95, 13.91, 9.88], [-1.95, 15.27, 11.83], [-3.91, 11.16, 11.77], [-3.91, 12.56, 13.76], [-1.96, 13.9, 13.76], [-1.96, 15.24, 15.71], [-3.91, 11.12, 15.71], [-3.91, 12.56, 17.67], [-1.96, 13.9, 17.67], [-1.96, 15.24, 19.62], [-3.91, 11.12, 19.62], [-3.91, 12.56, 21.58], [-1.96, 13.9, 21.58], [-1.96, 15.24, 23.54], [-3.91, 11.12, 23.54], [-3.93, 12.54, 25.5], [-1.96, 13.89, 25.47], [-1.9, 15.21, 27.42], [-3.92, 11.08, 27.5], [-3.96, 12.94, 29.02], [-1.94, 13.99, 29.41], [1.96, 4.55, 8.34], [0.0, 0.17, 7.61], [0.01, 1.43, 9.73], [1.96, 2.78, 9.88], [1.96, 4.15, 11.83], [0.0, 0.04, 11.77], [0.0, 1.44, 13.76], [1.96, 2.78, 13.76], [1.96, 4.12, 15.71], [0.0, 0.0, 15.71], [0.0, 1.44, 17.67], [1.96, 2.78, 17.67], [1.96, 4.12, 19.62], [0.0, 0.0, 19.62], [0.0, 1.44, 21.58], [1.96, 2.78, 21.58], [1.96, 4.12, 23.54], [0.0, 0.0, 23.54], [0.0, 1.38, 25.56], [1.93, 2.75, 25.48], [1.91, 4.07, 27.44], [-0.01, 0.02, 27.64], [-0.08, 1.69, 29.48], [1.92, 2.96, 29.52], [1.96, 10.11, 8.34], [0.0, 5.73, 7.61], [0.01, 7.0, 9.73], [1.96, 8.34, 9.88], [1.96, 9.71, 11.83], [0.0, 5.6, 11.77], [0.0, 7.0, 13.76], [1.96, 8.34, 13.76], [1.96, 9.68, 15.71], [0.0, 5.56, 15.71], [0.0, 7.0, 17.67], [1.96, 8.34, 17.67], [1.96, 9.68, 19.62], [0.0, 5.56, 19.62], [0.0, 7.0, 21.58], [1.96, 8.34, 21.58], [1.96, 9.68, 23.54], [0.0, 5.56, 23.54], [0.0, 6.99, 25.49], [1.96, 8.35, 25.48], [1.97, 9.73, 27.4], [-0.02, 5.55, 27.49], [0.03, 7.42, 29.01], [2.05, 8.48, 29.45], [-5.87, 10.11, 8.34], [0.0, 11.29, 7.61], [0.01, 12.56, 9.73], [-5.86, 8.34, 9.88], [-5.86, 9.71, 11.83], [0.0, 11.16, 11.77], [-0.0, 12.56, 13.76], [1.96, 13.9, 13.76], [-5.87, 9.68, 15.71], [0.0, 11.12, 15.71], [-0.0, 12.56, 17.67], [1.96, 13.9, 17.67], [-5.87, 9.68, 19.62], [0.0, 11.12, 19.62], [-0.0, 12.56, 21.58], [1.96, 13.9, 21.58], [-5.87, 9.68, 23.54], [0.0, 11.12, 23.54], [0.0, 12.57, 25.48], [-5.88, 8.37, 25.52], [-5.9, 9.67, 27.53], [-0.01, 11.12, 27.41], [-0.19, 12.32, 29.53], [1.98, 13.67, 29.42], [-1.96, 4.55, 8.34], [3.91, 5.73, 7.61], [3.92, 7.0, 9.73], [-1.95, 2.78, 9.88], [-1.95, 4.15, 11.83], [3.92, 5.6, 11.77], [3.91, 7.0, 13.76], [5.87, 8.34, 13.76], [-1.96, 4.12, 15.71], [3.91, 5.56, 15.71], [3.91, 7.0, 17.67], [5.87, 8.34, 17.67], [-1.96, 4.12, 19.62], [3.91, 5.56, 19.62], [3.91, 7.0, 21.58], [5.87, 8.34, 21.58], [-1.96, 4.12, 23.54], [3.91, 5.56, 23.54], [3.91, 7.01, 25.45], [-1.94, 2.77, 25.48], [-2.03, 4.15, 27.41], [3.9, 5.45, 27.32], [3.9, 7.24, 28.83], [5.74, 8.48, 29.41], [-4.76, 10.19, 52.87], [2.26, 12.39, 52.67], [-1.75, 9.55, 52.44], [-1.19, 12.71, 52.51], [-4.26, 13.32, 49.3], [-5.05, 9.98, 49.29], [-1.11, 12.77, 49.27], [2.01, 12.21, 49.13], [-1.11, 12.78, 46.02], [-1.89, 9.43, 45.86], [2.02, 12.2, 45.87], [-5.27, 9.78, 45.72], [-0.64, 15.9, 42.64], [-1.42, 12.54, 42.49], [-5.33, 9.76, 42.49], [-2.2, 9.18, 42.34], [-5.39, 9.74, 39.27], [1.66, 11.95, 39.12], [-2.25, 9.16, 39.12], [-1.73, 12.3, 38.97], [-4.86, 12.9, 35.88], [-5.64, 9.53, 35.78], [-1.71, 12.31, 35.78], [1.42, 11.78, 35.42], [-1.88, 12.14, 32.65], [-2.59, 8.94, 32.55], [1.21, 11.52, 32.15], [-6.01, 9.31, 31.62], [0.46, 2.78, 52.87], [-0.35, 16.1, 52.67], [-4.36, 13.25, 52.44], [4.02, 5.3, 52.51], [0.95, 5.9, 49.3], [0.17, 2.56, 49.29], [4.11, 5.36, 49.27], [-0.6, 15.91, 49.13], [4.11, 5.37, 46.02], [-4.5, 13.14, 45.86], [-0.58, 15.91, 45.87], [-0.06, 2.36, 45.72], [4.58, 8.48, 42.64], [3.8, 5.13, 42.49], [-0.11, 2.34, 42.49], [-4.8, 12.89, 42.34], [-0.17, 2.33, 39.27], [-0.95, 15.66, 39.12], [-4.86, 12.87, 39.12], [3.49, 4.88, 38.97], [0.37, 5.45, 35.85], [-0.4, 2.1, 35.74], [3.5, 4.95, 35.69], [-1.19, 15.44, 35.46], [3.43, 5.03, 32.44], [-5.16, 12.74, 32.44], [-1.45, 15.22, 32.19], [-0.64, 1.56, 32.22], [-2.15, 6.48, 52.87], [4.87, 8.69, 52.67], [0.86, 5.84, 52.44], [1.42, 9.01, 52.51], [-1.66, 9.61, 49.3], [-2.44, 6.27, 49.29], [1.5, 9.07, 49.27], [4.62, 8.5, 49.13], [1.5, 9.08, 46.02], [0.72, 5.72, 45.86], [4.63, 8.5, 45.87], [-2.66, 6.07, 45.72], [1.97, 12.19, 42.64], [1.19, 8.83, 42.49], [-2.72, 6.05, 42.49], [0.41, 5.48, 42.34], [-2.78, 6.03, 39.27], [4.26, 8.24, 39.12], [0.35, 5.46, 39.12], [0.88, 8.59, 38.97], [-2.25, 9.15, 35.93], [-3.01, 5.85, 35.67], [0.93, 8.61, 35.77], [4.08, 8.11, 35.42], [0.8, 8.44, 32.67], [0.06, 5.04, 31.97], [4.0, 8.13, 32.1], [-3.44, 5.77, 31.84]], "relaxed_positions_A": [[-1.96, 10.11, 8.34], [-3.91, 5.73, 7.61], [-3.91, 7.0, 9.73], [-1.95, 8.34, 9.88], [-1.95, 9.71, 11.83], [-3.91, 5.6, 11.77], [-3.91, 7.0, 13.76], [-1.96, 8.34, 13.76], [-1.96, 9.68, 15.71], [3.91, 11.12, 15.71], [-3.91, 7.0, 17.67], [-1.96, 8.34, 17.67], [-1.96, 9.68, 19.62], [3.91, 11.12, 19.62], [-3.91, 7.0, 21.58], [-1.96, 8.34, 21.58], [-1.96, 9.68, 23.54], [3.91, 11.12, 23.54], [-3.93, 7.04, 25.48], [-1.96, 8.35, 25.47], [-1.92, 9.69, 27.42], [-3.92, 5.62, 27.45], [-3.72, 7.05, 29.41], [-1.91, 8.54, 29.48], [5.87, 4.55, 8.34], [-3.91, 11.29, 7.61], [-3.91, 12.56, 9.73], [-1.95, 13.91, 9.88], [-1.95, 15.27, 11.83], [-3.91, 11.16, 11.77], [-3.91, 12.56, 13.76], [-1.96, 13.9, 13.76], [-1.96, 15.24, 15.71], [-3.91, 11.12, 15.71], [-3.91, 12.56, 17.67], [-1.96, 13.9, 17.67], [-1.96, 15.24, 19.62], [-3.91, 11.12, 19.62], [-3.91, 12.56, 21.58], [-1.96, 13.9, 21.58], [-1.96, 15.24, 23.54], [-3.91, 11.12, 23.54], [-3.91, 12.56, 25.5], [-1.94, 13.88, 25.48], [-1.86, 15.15, 27.47], [-3.9, 11.12, 27.5], [-3.93, 12.95, 29.06], [-1.89, 13.95, 29.47], [1.96, 4.55, 8.34], [0.0, 0.17, 7.61], [0.01, 1.43, 9.73], [1.96, 2.78, 9.88], [1.96, 4.15, 11.83], [0.0, 0.04, 11.77], [0.0, 1.44, 13.76], [1.96, 2.78, 13.76], [1.96, 4.12, 15.71], [0.0, 0.0, 15.71], [0.0, 1.44, 17.67], [1.96, 2.78, 17.67], [1.96, 4.12, 19.62], [0.0, 0.0, 19.62], [0.0, 1.44, 21.58], [1.96, 2.78, 21.58], [1.96, 4.12, 23.54], [0.0, 0.0, 23.54], [0.0, 1.39, 25.56], [1.94, 2.76, 25.48], [1.92, 4.05, 27.46], [0.0, 0.01, 27.62], [-0.1, 1.68, 29.47], [1.9, 2.95, 29.53], [1.96, 10.11, 8.34], [0.0, 5.73, 7.61], [0.01, 7.0, 9.73], [1.96, 8.34, 9.88], [1.96, 9.71, 11.83], [0.0, 5.6, 11.77], [0.0, 7.0, 13.76], [1.96, 8.34, 13.76], [1.96, 9.68, 15.71], [0.0, 5.56, 15.71], [0.0, 7.0, 17.67], [1.96, 8.34, 17.67], [1.96, 9.68, 19.62], [0.0, 5.56, 19.62], [0.0, 7.0, 21.58], [1.96, 8.34, 21.58], [1.96, 9.68, 23.54], [0.0, 5.56, 23.54], [-0.0, 7.0, 25.5], [1.96, 8.34, 25.49], [1.98, 9.73, 27.41], [-0.01, 5.54, 27.5], [0.04, 7.42, 29.03], [2.09, 8.45, 29.43], [-5.87, 10.11, 8.34], [0.0, 11.29, 7.61], [0.01, 12.56, 9.73], [-5.86, 8.34, 9.88], [-5.86, 9.71, 11.83], [0.0, 11.16, 11.77], [0.0, 12.56, 13.76], [1.96, 13.9, 13.76], [-5.87, 9.68, 15.71], [0.0, 11.12, 15.71], [0.0, 12.56, 17.67], [1.96, 13.9, 17.67], [-5.87, 9.68, 19.62], [0.0, 11.12, 19.62], [0.0, 12.56, 21.58], [1.96, 13.9, 21.58], [-5.87, 9.68, 23.54], [0.0, 11.12, 23.54], [0.02, 12.55, 25.5], [-5.88, 8.38, 25.52], [-5.87, 9.69, 27.53], [0.0, 11.13, 27.46], [-0.12, 12.26, 29.66], [1.96, 13.69, 29.36], [-1.96, 4.55, 8.34], [3.91, 5.73, 7.61], [3.92, 7.0, 9.73], [-1.95, 2.78, 9.88], [-1.95, 4.15, 11.83], [3.92, 5.6, 11.77], [3.91, 7.0, 13.76], [5.87, 8.34, 13.76], [-1.96, 4.12, 15.71], [3.91, 5.56, 15.71], [3.91, 7.0, 17.67], [5.87, 8.34, 17.67], [-1.96, 4.12, 19.62], [3.91, 5.56, 19.62], [3.91, 7.0, 21.58], [5.87, 8.34, 21.58], [-1.96, 4.12, 23.54], [3.91, 5.56, 23.54], [3.92, 7.0, 25.46], [-1.94, 2.77, 25.49], [-2.03, 4.15, 27.41], [3.94, 5.39, 27.32], [3.9, 7.22, 28.75], [5.72, 8.47, 29.42], [-4.67, 10.29, 52.82], [2.35, 12.5, 52.62], [-1.66, 9.65, 52.39], [-1.1, 12.82, 52.46], [-4.17, 13.42, 49.25], [-4.95, 10.08, 49.24], [-1.02, 12.88, 49.22], [2.1, 12.31, 49.08], [-1.02, 12.89, 45.97], [-1.8, 9.53, 45.82], [2.12, 12.31, 45.82], [-5.18, 9.88, 45.67], [-0.55, 16.0, 42.6], [-1.33, 12.65, 42.44], [-5.24, 9.86, 42.44], [-2.1, 9.29, 42.29], [-5.3, 9.85, 39.22], [1.75, 12.05, 39.07], [-2.16, 9.27, 39.07], [-1.64, 12.4, 38.92], [-4.84, 12.97, 35.88], [-5.61, 9.6, 35.73], [-1.69, 12.36, 35.76], [1.43, 11.82, 35.51], [-1.95, 12.16, 32.68], [-2.63, 8.95, 32.53], [1.15, 11.57, 32.32], [-6.08, 9.33, 31.55], [0.55, 2.88, 52.82], [-0.26, 16.21, 52.62], [-4.27, 13.36, 52.39], [4.11, 5.4, 52.46], [1.04, 6.01, 49.25], [0.26, 2.66, 49.24], [4.2, 5.46, 49.22], [-0.51, 16.02, 49.08], [4.2, 5.47, 45.97], [-4.41, 13.24, 45.82], [-0.49, 16.02, 45.82], [0.03, 2.47, 45.67], [4.67, 8.59, 42.6], [3.89, 5.23, 42.44], [-0.02, 2.45, 42.44], [-4.71, 12.99, 42.29], [-0.08, 2.43, 39.22], [-0.86, 15.76, 39.07], [-4.77, 12.97, 39.07], [3.58, 4.99, 38.92], [0.41, 5.5, 35.83], [-0.4, 2.15, 35.72], [3.53, 4.99, 35.66], [-1.18, 15.47, 35.43], [3.39, 5.05, 32.4], [-5.21, 12.77, 32.45], [-1.5, 15.23, 32.19], [-0.7, 1.57, 32.21], [-2.06, 6.59, 52.82], [4.96, 8.79, 52.62], [0.95, 5.94, 52.39], [1.51, 9.11, 52.46], [-1.57, 9.72, 49.25], [-2.35, 6.37, 49.24], [1.59, 9.17, 49.22], [4.71, 8.6, 49.08], [1.59, 9.18, 45.97], [0.81, 5.82, 45.82], [4.72, 8.6, 45.82], [-2.57, 6.17, 45.67], [2.06, 12.29, 42.6], [1.28, 8.94, 42.44], [-2.63, 6.15, 42.44], [0.5, 5.58, 42.29], [-2.69, 6.14, 39.22], [4.35, 8.34, 39.07], [0.44, 5.56, 39.07], [0.97, 8.69, 38.92], [-2.21, 9.2, 35.91], [-2.98, 5.89, 35.64], [0.95, 8.64, 35.75], [4.08, 8.14, 35.35], [0.76, 8.48, 32.65], [0.01, 5.04, 31.93], [3.93, 8.15, 32.04], [-3.53, 5.77, 31.82]], "largest_force_eV_per_A": 0.074}, "run_times": ["structure search with the learned potential PET-MAD and D3 (228 atoms): 738 s on 16 vCPUs (AMD EPYC).", "r²SCAN+rVV10 potentials and edges of a bulk crystal in our DFT code, 2 runs (4 atoms): 7 s each on 16 vCPUs (Intel Xeon).", "HSE06 band edges of a bulk crystal in our DFT code (4 atoms): 6 s on 16 vCPUs (AMD EPYC).", "HSE06 band edges of a bulk crystal in our DFT code (4 atoms): 36 s on 16 vCPUs (AMD EPYC).", "r²SCAN+rVV10 relaxation of a slab in our DFT code, 5 runs (84 to 228 atoms): 224 to 1,590 s each on 16 vCPUs (Intel Xeon).", "r²SCAN+rVV10 single point of a slab in our DFT code, 5 runs (84 to 228 atoms): 97 to 773 s each on 16 vCPUs (Intel Xeon)."]}